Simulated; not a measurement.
{"subject": "Segregation of Sc to the Σ9 (221)[1-10] symmetric tilt boundary of Mo (bcc)", "series": ["Guests at the Σ9 (221)[1-10] symmetric tilt boundary of Mo (bcc), in which the guest changes", "Sc at the grain boundaries of Mo (bcc), in which the boundary changes", "Sc at the Σ9 (221)[1-10] symmetric tilt boundary of bcc metals, in which the host changes"], "method": "Plane-wave PAW r²SCAN, at a cutoff of 450 eV, with no spin–orbit coupling, zero-point energy or entropy. The periodic cell has 144 sites and one guest for every 0.89 nm² of the boundary, 9.5 Å from its images. Its size is fixed, and its second boundary, whose atoms are held, is 12.9 Å away. The learned potential PET-MAD proposed forms at the boundary from 30 starts. r²SCAN relaxed 7 of those forms, mostly the likeliest to be lowest. The perfect crystal, in a cell of 128 sites, was searched likewise. The starts had the guest both on sites and in holes, and an atom that it replaces goes to the perfect crystal. A guest beside a vacancy wasn't tried, and a large one may lie lower there. Relaxations ran to 0.015 eV/Å, looser than the program's default, on 4 k-points with a Gaussian smearing of 0.25 eV. Each energy is a single point on 26 k-points, at a smearing of 0.15 eV, with a search for lower electronic states, extrapolated to no smearing. In those the program solves a few k-points and interpolates to the rest, which isn't its default, and the search's trials take a coarser mesh. The other cells' meshes are about as dense. The other methods are such single points on r²SCAN's lowest structures, scaled to their own volume of Mo: PBEsol (300 eV, lengths × 0.9932) and RPBE (300 eV, lengths × 1.008). Neighbours are an element's atoms up to 1.25 times as far as its nearest. A segregation energy is a form's energy less that of the guest's lowest form in the perfect crystal, so a negative one means that the boundary binds it. Whether the guest would dissolve or precipitate isn't tested.", "known_errors": "In our tests on 14 cases in metals, twice the area moved the lowest segregation energy by 0.04 eV on average (6% of the mean size, and at most 0.20 eV), and the change in the work of separation by 0.05 eV on average (5% of the mean size, and at most 0.39 eV). Harder searches on other potentials found a form over 0.05 eV lower, in the bulk or at the boundary, in none of 40 random cases, and on the faces in 1 of 40.", "lab_check": "This sort missed its lab check, of segregation energies in metals. Differences between guests' enthalpies in one metal were off by 0.43 eV, or 139% of their measured size. The median of three of our higher-energy boundaries stood for a polycrystal. Ours is the lowest site's energy at 0 K, while a measurement is made hot, and averages over many sites.", "clean_boundary": {"method": "r²SCAN", "crystal": "bcc", "sigma": 9, "disorientation_deg": 38.94, "energy_J_m2": 2.258, "excess_volume_A": 0.25, "work_of_separation_J_m2": 4.32, "roomiest_hole_radius_A": 2.11, "roomiest_hole_radius_in_the_bulk_A": 1.76, "repeat_in_coincidence_cells": 1, "found_by": "A search of 2,427 trials on interatomic potentials, ranked by the learned PET-MAD, varied the grains' slide, the boundary's number of atoms and its repeat, at the crystal's composition. r²SCAN relaxed the lowest candidates, and this is the lowest of those that ended soundly, or the simplest that ties with it. Another form lies within 3% of its energy."}, "in_the_perfect_crystal": [{"form": "in place of Mo", "r²SCAN": {"site_without_the_guest": {"neighbours": "14 Mo at a mean 2.91 Å", "Voronoi_volume_A3": 15.6}, "guest_to_neighbours_A": {"Mo": [2.78, 2.78, 2.78, 2.78, 2.78, 2.78, 2.78, 2.78, 3.15, 3.15, 3.15, 3.15, 3.15, 3.15]}, "guest_Voronoi_volume_A3": 16.3, "largest_move_of_the_host_A": 0.05, "guest_Bader_charge_e": 1.36}}], "at_the_boundary": [{"form": "in place of Mo, 1.0 Å from the plane (the roomiest site)", "such_places_per_nm2": 3.36, "r²SCAN": {"site_without_the_guest": {"neighbours": "13 Mo at a mean 3.01 Å", "Voronoi_volume_A3": 18.6}, "guest_off_that_site_A": 0.4, "guest_to_neighbours_A": {"Mo": [2.8, 2.8, 2.95, 2.95, 2.96, 2.96, 3.07, 3.17, 3.26, 3.32, 3.33, 3.35, 3.37]}, "guest_Voronoi_volume_A3": 19.9, "largest_move_of_the_host_A": 0.13, "guest_Bader_charge_e": 1.49, "segregation_energy_eV": -1.34}}, {"form": "in place of Mo, 1.1 Å from the plane", "such_places_per_nm2": 3.36, "r²SCAN": {"site_without_the_guest": {"neighbours": "12 Mo at a mean 2.92 Å", "Voronoi_volume_A3": 17.2}, "guest_to_neighbours_A": {"Mo": [2.79, 2.79, 2.85, 2.88, 2.88, 2.97, 2.97, 3.03, 3.08, 3.18, 3.18, 3.33, 3.33, 3.39]}, "guest_Voronoi_volume_A3": 18.4, "largest_move_of_the_host_A": 0.17, "guest_Bader_charge_e": 1.43, "segregation_energy_eV": -0.35}}, {"form": "in place of Mo, 2.3 Å from the plane", "such_places_per_nm2": 3.36, "r²SCAN": {"site_without_the_guest": {"neighbours": "13 Mo at a mean 2.91 Å", "Voronoi_volume_A3": 16.4}, "guest_to_neighbours_A": {"Mo": [2.77, 2.78, 2.78, 2.86, 2.87, 2.87, 2.89, 2.89, 2.9, 3.11, 3.21, 3.22, 3.26, 3.28]}, "guest_Voronoi_volume_A3": 17.4, "largest_move_of_the_host_A": 0.11, "guest_Bader_charge_e": 1.41, "segregation_energy_eV": -0.32}}, {"form": "in place of Mo, 3.8 Å from the plane", "such_places_per_nm2": 3.36, "r²SCAN": {"site_without_the_guest": {"neighbours": "14 Mo at a mean 2.91 Å", "Voronoi_volume_A3": 15.7}, "guest_to_neighbours_A": {"Mo": [2.76, 2.76, 2.76, 2.8, 2.81, 2.81, 2.86, 3.01, 3.04, 3.04, 3.13, 3.18, 3.18, 3.2]}, "guest_Voronoi_volume_A3": 16.7, "largest_move_of_the_host_A": 0.29, "guest_Bader_charge_e": 1.39, "segregation_energy_eV": -0.07}}, {"form": "in place of Mo, 3.2 Å from the plane", "such_places_per_nm2": 3.36, "r²SCAN": {"site_without_the_guest": {"neighbours": "12 Mo at a mean 2.87 Å", "Voronoi_volume_A3": 15.8}, "guest_to_neighbours_A": {"Mo": [2.66, 2.75, 2.75, 2.79, 2.79, 2.82, 2.84, 2.86, 3.16, 3.16, 3.19, 3.19, 3.24, 3.24]}, "guest_Voronoi_volume_A3": 16.5, "largest_move_of_the_host_A": 0.08, "guest_Bader_charge_e": 1.35, "segregation_energy_eV": -0.01}}, {"form": "in place of Mo, 3.8 Å from the plane", "such_places_per_nm2": 3.36, "r²SCAN": {"site_without_the_guest": {"neighbours": "14 Mo at a mean 2.91 Å", "Voronoi_volume_A3": 15.7}, "guest_to_neighbours_A": {"Mo": [2.74, 2.77, 2.77, 2.79, 2.79, 2.79, 2.82, 3.04, 3.06, 3.06, 3.07, 3.17, 3.17, 3.18]}, "guest_Voronoi_volume_A3": 16.6, "largest_move_of_the_host_A": 0.16, "guest_Bader_charge_e": 1.38, "segregation_energy_eV": 0.08}}, {"form": "in place of Mo, 0.5 Å from the plane (the tightest site)", "such_places_per_nm2": 3.36, "r²SCAN": {"site_without_the_guest": {"neighbours": "10 Mo at a mean 2.74 Å", "Voronoi_volume_A3": 14.9}, "guest_to_neighbours_A": {"Mo": [2.47, 2.54, 2.64, 2.77, 2.77, 2.84, 2.94, 2.94, 2.97, 2.97, 3.08]}, "guest_Voronoi_volume_A3": 15.8, "largest_move_of_the_host_A": 0.14, "guest_Bader_charge_e": 1.18, "segregation_energy_eV": 0.6}}], "lowest_form": {"segregation_energy_eV": {"r²SCAN": -1.34, "PBEsol": -1.18, "RPBE": -1.25}, "agreement": "The methods agree on the sign. In r²SCAN, PBEsol and RPBE the boundary binds the guest. They span 0.16 eV, or 12% of the largest."}, "cohesion": {"method": "The cell is parted at the weakest cut that was found for the clean boundary (others may be as weak) by 13 Å of vacuum, with a dipole correction, and relaxed. The change in the work of separation is the guest's energy on the faces less that in its lowest form at the boundary (Rice and Wang's measure), so a positive one strengthens it and a negative one embrittles it. This is ideal brittle parting, with no plasticity, and it matters only as far as the guest gathers there. r²SCAN relaxed 3 of the potential's forms on the faces. Some places that would also draw an added Mo atom out of the perfect crystal aren't counted for an added guest.", "lab_check": "This sort passed its lab check, of the sign of a guest's effect on cohesion in metals. Most of those measurements are loose, and the size of the change is unchecked.", "with_the_guest_in_its_lowest_form_on_or_just_under_either_face": {"form": "in place of Mo, 0.4 Å beyond the outermost plane of a face", "r²SCAN": {"site_without_the_guest": {"neighbours": "6 Mo at a mean 2.74 Å"}, "guest_off_that_site_A": 0.4, "guest_to_neighbours_A": {"Mo": [2.82, 2.85, 2.95, 2.95, 3.14, 3.14, 3.27]}, "largest_move_of_the_host_A": 0.1, "guest_Bader_charge_e": 1.31, "change_in_work_function_eV": -0.28, "segregation_energy_eV": -1.65}, "change_in_work_of_separation_eV_per_guest": {"r²SCAN": -0.31, "PBEsol": -0.5, "RPBE": -0.27}, "at_this_coverage": {"r²SCAN": {"J_m2": -0.06, "percent_of_the_clean_work": -1.3}}, "agreement": "The methods agree on the sign. In r²SCAN, PBEsol and RPBE it lowers the work of separation of the boundary. They span 0.23 eV, or 46% of the largest."}, "with_the_guest_left_where_that_cut_finds_it": {"form": "in place of Mo, 0.5 Å beneath the outermost plane of a face, though open to the vacuum", "r²SCAN": {"site_without_the_guest": {"neighbours": "10 Mo at a mean 2.84 Å"}, "guest_off_that_site_A": 0.44, "guest_to_neighbours_A": {"Mo": [2.86, 2.86, 2.86, 2.86, 2.98, 3.0, 3.06, 3.12, 3.36, 3.36]}, "largest_move_of_the_host_A": 0.13, "guest_Bader_charge_e": 1.37, "change_in_work_function_eV": -0.03, "segregation_energy_eV": -1.29}, "change_in_work_of_separation_eV_per_guest": {"r²SCAN": 0.04, "PBEsol": -0.08, "RPBE": 0.05}, "at_this_coverage": {"r²SCAN": {"J_m2": 0.01, "percent_of_the_clean_work": 0.2}}, "agreement": "In PBEsol it lowers the work of this parting, which isn't the easiest. In r²SCAN and RPBE the value is within 0.05 eV of zero. They span 0.13 eV, or 162% of the largest."}}, "structure": {"about": "The lowest form at the boundary, relaxed in r²SCAN, in Å, from the guest outwards. The boundary is normal to z.", "cell": [[6.684, 6.684, 0.0], [-6.684, 6.684, 0.0], [0.0, 0.0, 25.712]], "atoms": "Sc 0.00 0.00 0.00; Mo 2.32 -1.57 -0.03; Mo -2.32 -1.57 -0.03; Mo -2.29 1.28 -1.35; Mo 2.29 1.28 -1.35; Mo -2.28 1.41 1.24; Mo 2.28 1.41 1.25; Mo 0.00 -3.07 -0.03; Mo 0.00 -2.21 2.27; Mo 0.00 2.75 -1.74; Mo 0.00 0.74 3.23; Mo 0.00 -2.36 -2.36; Mo 0.00 0.58 -3.30; Mo 0.00 2.90 1.71; Mo -2.22 -0.76 2.68; Mo 2.22 -0.76 2.68; Mo -2.22 -0.91 -2.76; Mo 2.22 -0.91 -2.76; Mo -2.21 3.67 -0.05; Mo 2.22 3.67 -0.05; Mo 4.47 -0.01 0.42; Mo -4.48 -0.01 0.42; Mo -2.23 -3.78 1.71; Mo 2.24 -3.78 1.71; Mo -2.23 -3.96 -1.72; Mo 2.23 -3.96 -1.72; Mo -2.23 2.04 -3.85; Mo 2.23 2.04 -3.85; Mo 2.23 2.20 3.81; Mo -2.23 2.20 3.81; Mo 0.00 -1.49 4.82; Mo 0.00 -1.67 -4.89; Mo 0.00 5.18 -0.02; Mo -2.23 4.34 -2.39; Mo 2.23 4.34 -2.39; Mo 0.00 -5.31 1.24; Mo 4.47 -2.20 2.28; Mo -4.47 -2.20 2.28; Mo -4.47 0.73 3.26; Mo 4.47 0.73 3.26; Mo -4.47 0.56 -3.30; Mo 4.47 0.56 -3.30; Mo 0.00 3.52 -4.38; Mo 0.00 -5.45 -1.36; Mo 0.00 3.71 4.32; Mo 2.23 -2.98 4.31; Mo -2.23 -2.98 4.31; Mo 2.23 0.00 5.35; Mo -2.23 0.00 5.35; Mo -2.22 -3.16 -4.36; Mo 2.23 -3.16 -4.36; Mo 2.23 -0.20 -5.42; Mo -2.23 -0.20 -5.42; Mo 0.00 -4.47 3.79; Mo 0.00 -4.65 -3.85; Mo 0.00 1.48 5.87; Mo 0.00 1.30 -5.93; Mo 0.00 5.76 -2.80; Mo 0.00 5.92 2.70; Mo 4.45 -1.49 4.83; Mo -4.45 -1.49 4.83; Mo -4.45 -1.67 -4.90; Mo 4.45 -1.67 -4.90; Mo -2.23 2.78 -6.46; Mo 2.23 2.78 -6.46; Mo 0.00 -3.70 6.41; Mo -2.23 2.98 6.41; Mo 2.23 2.98 6.41; Mo 0.00 -0.72 7.45; Mo 4.46 1.49 5.88; Mo -4.46 1.49 5.88; Mo -4.45 1.30 -5.94; Mo 4.46 1.30 -5.94; Mo 0.00 -3.90 -6.46; Mo 0.00 -0.93 -7.51; Mo 2.23 -2.22 6.93; Mo -2.23 -2.22 6.93; Mo -2.22 -2.41 -6.99; Mo 2.22 -2.41 -6.99; Mo 0.00 4.27 -6.99; Mo 0.00 4.46 6.93; Mo 2.23 0.75 7.96; Mo -2.23 0.75 7.96; Mo 2.23 0.55 -8.04; Mo -2.23 0.55 -8.04; Mo 0.00 6.49 -5.43; Mo 0.00 6.68 5.37; Mo 4.45 -0.72 7.45; Mo -4.45 -0.72 7.45; Mo -4.45 -0.93 -7.51; Mo 4.46 -0.93 -7.51; Mo 0.00 2.04 -8.56; Mo 0.00 2.25 8.51; Mo 0.00 -2.95 9.02; Mo 0.00 -3.14 -9.06; Mo -2.23 -4.43 8.51; Mo 2.23 -4.43 8.51; Mo -4.45 2.04 -8.56; Mo 4.46 2.04 -8.56; Mo 0.00 -5.93 7.97; Mo 2.23 -1.47 9.59; Mo -2.23 -1.47 9.59; Mo 2.23 3.54 -9.06; Mo -2.23 3.54 -9.07; Mo 2.23 3.73 9.02; Mo -2.23 3.73 9.02; Mo 2.23 -1.68 -9.63; Mo -2.23 -1.68 -9.63; Mo 0.00 0.02 10.07; Mo 0.00 -6.13 -8.04; Mo 0.00 -0.20 -10.18; Mo -2.23 1.45 10.48; Mo 2.23 1.45 10.48; Mo 0.00 5.01 -9.63; Mo -2.23 1.25 -10.59; Mo 2.23 1.25 -10.59; Mo 0.00 5.22 9.59; Mo -4.46 0.02 10.07; Mo 4.45 0.02 10.07; Mo -4.45 -0.20 -10.18; Mo 4.46 -0.20 -10.18; Mo 0.00 2.81 -11.15; Mo 0.00 3.06 11.19; Mo 0.00 -2.14 11.50; Mo 0.00 -5.23 10.48; Mo 0.00 -2.37 -11.64; Mo 0.00 -5.43 -10.59; Mo -2.23 -3.62 11.19; Mo 2.23 -3.62 11.19; Mo -2.23 -3.87 -11.15; Mo 2.23 -3.87 -11.15; Mo -4.45 -2.14 11.50; Mo 4.46 -2.14 11.50; Mo -2.23 4.32 -11.64; Mo 2.23 4.32 -11.64; Mo -2.23 -0.96 -12.46; Mo 2.23 -0.96 -12.46; Mo 0.00 0.55 12.83; Mo -2.23 2.07 12.81; Mo 2.23 2.07 12.81; Mo -4.45 0.55 12.83; Mo 4.46 0.55 12.83; Mo 0.00 -4.62 12.81; Mo 0.00 5.73 -12.46"}, "run_times": ["relaxations with the learned potential PET-MAD, which propose the guest's sites, 3 runs (128 to 144 atoms): 83 to 106 s each on 16 vCPUs (AMD EPYC).", "r²SCAN relaxation, 13 runs (128 to 144 atoms): 177 to 1,985 s each on 8 vCPUs (AMD EPYC, AMD EPYC 9755, Intel Xeon).", "r²SCAN single point, with a search for lower electronic states, in the DFT code, 9 runs (128 to 144 atoms): 340 to 2,016 s each on 16 vCPUs (AMD EPYC, Intel Xeon).", "r²SCAN single point, with a search for lower electronic states, in the DFT code, 2 runs (128 to 144 atoms): 33 to 61 s each on one H200.", "PBEsol stresses of the perfect crystal, for its lattice, in the DFT code (1 atoms): 5 s on 16 vCPUs (AMD EPYC).", "PBEsol single point, with a search for lower electronic states, in the DFT code, 3 runs (128 to 144 atoms): 23 to 28 s each on one H200.", "PBEsol single point, with a search for lower electronic states, in the DFT code, 2 runs (128 to 144 atoms): 144 to 1,047 s each on 16 vCPUs (AMD EPYC, Intel Xeon).", "RPBE stresses of the perfect crystal, for its lattice, in the DFT code (1 atoms): 4 s on 16 vCPUs (AMD EPYC).", "RPBE single point, with a search for lower electronic states, in the DFT code, 3 runs (128 to 144 atoms): 20 to 29 s each on one H200.", "RPBE single point, with a search for lower electronic states, in the DFT code, 2 runs (128 to 144 atoms): 100 to 320 s each on 16 vCPUs (AMD EPYC).", "r²SCAN relaxation, in which at least one calculation stopped for want of memory: 480 s on 8 vCPUs (AMD EPYC).", "r²SCAN relaxation (144 atoms): 19 s on one H200.", "r²SCAN relaxation, 4 runs (144 atoms): 466 to 892 s each on 16 vCPUs (AMD EPYC, Intel Xeon, Intel Xeon 6975P-C, Intel Xeon Platinum 8488C).", "r²SCAN single point, with a search for lower electronic states, in the DFT code, 2 runs (144 atoms): 95 to 100 s each on one H100.", "PBEsol single point, with a search for lower electronic states, in the DFT code, 2 runs (144 atoms): 30 to 32 s each on one H100.", "RPBE single point, with a search for lower electronic states, in the DFT code, 2 runs (144 atoms): 32 to 45 s each on one H100."]}